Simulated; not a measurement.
{"property": "segregation of a dopant, solute or vacancy to a planar fault", "host": "CdTe", "host_structure": "zinc-blende", "fault": "intrinsic stacking fault on (1 1 1)", "guest": "Na on a site of Cd, at a charge of −1", "series": ["Guests on sites of Cd at the intrinsic stacking fault on (1 1 1) in zinc-blende CdTe"], "definition": "A segregation energy is that of the cell with the guest at a site, less that with it at the reference, 8.1 Å from the fault's middle. A negative one means that the fault binds the guest. The cell has a uniform background of opposite charge, and no free carriers. The record is for this charge alone, which needn't be the stable one. The fault is polar: in r²SCAN an electron's potential energy steps by +0.015 eV across it, as the height rises towards the cation face. So a negative guest lies 0.015 eV higher anywhere above the fault, until free carriers screen the step. Its energies are shifted to count from the crystal on the other side, with the repeated cell's own field taken out. Every method takes r²SCAN's step, so they agree more than they otherwise would.", "method": "r²SCAN, with plane waves and PAW, in a fixed periodic cell of 120 sites, in which the faults lie 19 Å apart and the guest 16.1 Å from its images. The learned potential PET-MAD, which knows no charge, relaxed 20 starts, with the guest or its neighbours pushed off each site. r²SCAN relaxed every atom, from each ideal site, shaken and without symmetry. The plane waves faded out smoothly about a cutoff of 390 eV, with Gaussian smearing of 0.01 eV, and energies are taken to zero width. The k-mesh was 2×2×1, shifted off Γ. The DFT code's search for lower electronic states ran on each final structure, and included magnetic ones. HSE06 and PBEsol repeated the main sites as single points on r²SCAN's structures, at 300 and 300 eV. The structures were scaled by 0.990 for PBEsol, which brings the pure host to that functional's own volume. There is no spin–orbit coupling, and no vibration or temperature. Neighbours are listed out to 3.46 Å, or to 1.22 times the nearest one's distance if that is more.", "known_errors": "No segregation energy has been checked against a measurement. Wider or longer cells moved ten guests' energies by 0.003 eV (3%) on average, and at most by 0.019. A search with about three times the starts, and harder shakes, changed one of 32 cases drawn at random by over 0.01 eV: an interstitial H, by 0.08. None of those guests had a lone pair.", "segregation_energy_on_the_site_nearest_the_fault's_middle_eV": {"r2SCAN": -0.008, "HSE06": -0.008, "PBEsol": -0.01}, "agreement": "Every method is within 0.01 of zero.", "lowest_site_near_the_fault": {"height_ang": -3.32, "segregation_energy_eV": {"r2SCAN": -0.011, "HSE06": -0.011, "PBEsol": -0.012}}, "sites": [{"height_ang": 0.48, "segregation_energy_eV": {"r2SCAN": -0.008, "HSE06": -0.008, "PBEsol": -0.01}, "r2SCAN": {"without_the_guest": {"stacking": "hexagonal", "neighbours_ang": "4 Te at 2.842", "bader_charge_e": 0.63}, "neighbours_ang": "3 Te at 2.955, 1 Te at 2.961", "move_off_the_site_ang": 0.0, "bader_charge_e": 0.82, "gap_on_a_mesh_that_misses_the_band_edges_eV": 2.06}}, {"height_ang": -3.32, "segregation_energy_eV": {"r2SCAN": -0.011, "HSE06": -0.011, "PBEsol": -0.012}, "r2SCAN": {"without_the_guest": {"stacking": "hexagonal", "neighbours_ang": "4 Te at 2.842", "bader_charge_e": 0.62}, "neighbours_ang": "4 Te at 2.952", "move_off_the_site_ang": 0.01, "bader_charge_e": 0.82, "gap_on_a_mesh_that_misses_the_band_edges_eV": 2.09}}, {"height_ang": 4.27, "segregation_energy_eV": {"r2SCAN": 0.009}, "r2SCAN": {"without_the_guest": {"stacking": "cubic", "neighbours_ang": "4 Te at 2.840", "bader_charge_e": 0.62}, "neighbours_ang": "3 Te at 2.952, 1 Te at 2.960", "move_off_the_site_ang": 0.01, "bader_charge_e": 0.82, "gap_on_a_mesh_that_misses_the_band_edges_eV": 2.07}}, {"height_ang": -7.11, "segregation_energy_eV": {"r2SCAN": 0.003}, "r2SCAN": {"without_the_guest": {"stacking": "cubic", "neighbours_ang": "4 Te at 2.839", "bader_charge_e": 0.62}, "neighbours_ang": "4 Te at 2.947", "move_off_the_site_ang": 0.01, "bader_charge_e": 0.82, "gap_on_a_mesh_that_misses_the_band_edges_eV": 2.15}}, {"height_ang": 8.05, "role": "the reference", "stands_at_eV": 0.015, "r2SCAN": {"without_the_guest": {"stacking": "cubic", "neighbours_ang": "4 Te at 2.839", "bader_charge_e": 0.62}, "neighbours_ang": "4 Te at 2.949", "move_off_the_site_ang": 0.01, "bader_charge_e": 0.82, "gap_on_a_mesh_that_misses_the_band_edges_eV": 2.11}}], "clean_fault_r2SCAN": {"energy_mJ_per_m2": 9.3, "expansion_along_the_normal_ang": 0.017, "volume_for_each_site_ang3": 35.28}, "perfect_crystal_r2SCAN": {"space_group": "F-43m (216)", "unstrained_cell_to_which_the_indices_refer": {"a_ang": 6.558, "b_ang": 6.558, "c_ang": 6.558, "alpha": 90.0, "beta": 90.0, "gamma": 90.0}, "bulk_modulus_at_fixed_shape_and_sites_GPa": 40, "unstrained_gap_eV": 1.17}, "structures_r2SCAN": {"about": "The atoms are those nearest the guest, in Å from it, with z along the fault's normal.", "cell_ang": [[13.911, -8.031, 0.0], [0.0, 16.063, 0.0], [0.0, 0.0, 18.946]], "at_a_height_of_0.48_ang": ["Na 0.000 0.000 0.000", "Te -2.411 -1.393 -0.992", "Te 0.001 2.784 -0.992", "Te 2.411 -1.392 -0.991", "Te 0.001 -0.001 2.961", "Cd -2.287 4.048 -0.024", "Cd -2.361 -4.006 -0.024", "Cd -4.649 -0.043 -0.024", "Cd 2.289 4.048 -0.024", "Cd 4.650 -0.043 -0.024", "Cd 2.363 -4.006 -0.024", "Cd -2.347 -1.356 -3.784", "Cd 0.002 2.711 -3.784", "Cd -2.296 -1.327 3.826", "Cd 0.001 2.652 3.826", "Cd 2.350 -1.356 -3.783", "Cd 2.298 -1.327 3.827", "Te 0.001 -0.001 -4.709"], "at_the_reference": ["Na 0.000 0.000 0.000", "Te 2.403 1.387 -0.997", "Te 0.001 -2.775 -0.997", "Te -2.403 1.387 -0.997", "Te 0.001 0.000 2.950", "Cd -2.297 -1.327 3.810", "Cd 2.299 -1.326 3.810", "Cd 0.001 2.654 3.810", "Cd -2.289 -4.042 -0.038", "Cd -4.644 0.037 -0.038", "Cd -2.354 4.004 -0.038", "Cd 2.356 4.003 -0.038", "Cd 4.645 0.037 -0.038", "Cd 2.291 -4.041 -0.038", "Cd -2.358 1.361 -3.785", "Cd 2.360 1.361 -3.785", "Cd 0.001 -2.725 -3.786"]}, "run_times": ["r²SCAN relaxation of the perfect crystal, in the DFT code (2 atoms): 9 s on 8 vCPUs (AMD EPYC).", "r²SCAN relaxation of a fault, with single points of it and of the perfect crystal, in the DFT code, 2 runs (10 to 28 atoms): 30 to 155 s each on 16 vCPUs (AMD EPYC).", "a search of a guest's sites and forms on the learned potential PET-MAD (120 atoms): 120 s on 16 vCPUs (AMD EPYC).", "r²SCAN runs of the wide cell without a guest, in the DFT code, 2 runs (120 atoms): 37 to 125 s each on 16 vCPUs (AMD EPYC, AMD EPYC 9755).", "r²SCAN relaxation and single point of a guest at one site, in the DFT code, 5 runs (120 atoms): 234 to 676 s each on 16 vCPUs (AMD EPYC, Intel Xeon).", "HSE06 single points on r²SCAN's structures, in the DFT code (120 atoms): 60 s on one H100.", "PBEsol search for the perfect crystal's volume, in the DFT code (2 atoms): 4 s on 8 vCPUs (AMD EPYC).", "PBEsol single points on r²SCAN's structures, in the DFT code, 3 runs (120 atoms): 126 to 134 s each on 16 vCPUs (Intel Xeon 6975P-C)."]}